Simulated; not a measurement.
{"series": "Adsorption of HBr on β-Ga₂O₃(010)", "what_changes": "how the surface is ended", "about": "These values are gathered from the members' own records, and the series may have further members that aren't given here. A pair of members is compared in the methods that have both. The methods disagree on it if two put it in opposite orders, each by more than any stated margin, and it's otherwise too close to tell if one is within that margin. Signs are counted likewise. A percentage is null where the mean size is within the margin. Agreement between methods doesn't show that they're right.", "quantities": [{"quantity": "adsorption energy, in eV", "methods_and_checks": ["Plane-wave PAW DFT, with one adsorbate in a periodic slab's cell. A learned potential proposed the poses, r²SCAN+rVV10 relaxed the best, and the other functionals took its lowest structure, which they relaxed again on metals and left as it was elsewhere, so another form may be lower in them. Each value is for the lowest structure found in which the adsorbate stays whole, counted from the clean slab and the free adsorbate, and is negative for binding. A member that reacted in every start, or in effect in its lowest structure, is missing. Reactions weren't searched for and no barrier was calculated, so a member with no remark on a lower product may be only metastable too. Members can also differ in their cell, as each one's coverage shows, and unlike surfaces in their slab's thickness and in how fully they're ended."], "members": [{"member": "bare β-Ga₂O₃(010)", "note": "0.7 per nm²; Br bonded to the surface's Ga at 2.63 Å; counted from a metastable form of the clean slab; the search also met a lower product of a reaction, at -2.92 eV in r²SCAN+rVV10; its class is unchecked against measurements", "r²SCAN+rVV10": -0.74, "rev-vdW-DF2": -0.62, "RPBE-D3": -0.54, "HSE06-D3": -0.73, "ωB97M-V": -0.7}, {"member": "fluorinated β-Ga₂O₃(010), with 2.9 terminal F and 8.7 bridging F per nm²", "note": "0.7 per nm²; Br bonded to the surface's Ga at 2.74 Å, hydrogen-bonded; counted from a metastable form of the clean slab; the search also met a lower product of a reaction, at -1.66 eV in r²SCAN+rVV10; its class is unchecked against measurements", "r²SCAN+rVV10": -0.74, "rev-vdW-DF2": -0.61, "RPBE-D3": -0.5, "HSE06-D3": -0.67, "ωB97M-V": -0.66}, {"member": "hydroxylated β-Ga₂O₃(010), with 5.8 terminal OH and 5.8 bridging OH per nm²", "note": "0.7 per nm²; hydrogen-bonded; counted from a metastable form of the clean slab; the search also met a lower product of a reaction, at -1.54 eV in r²SCAN+rVV10; its class is unchecked against measurements", "r²SCAN+rVV10": -0.4, "rev-vdW-DF2": -0.31, "RPBE-D3": -0.33, "HSE06-D3": -0.38, "ωB97M-V": -0.36}], "agreement": {"margin": 0.05, "all methods": {"on_each_member's_sign": {"agree": 3, "disagree": 0}, "on_each_pair's_order": {"agree": 2, "disagree": 0, "too_close_to_tell": 1}}, "rev-vdW-DF2 against r²SCAN+rVV10": {"on_each_member's_sign": {"agree": 3, "disagree": 0}, "on_each_pair's_order": {"agree": 2, "disagree": 0, "too_close_to_tell": 1}, "mean_difference": 0.113, "mean_absolute_difference_as_percent_of_the_mean_size": 18.1, "mean_absolute_difference_in_changes_between_members_as_percent_of_their_mean_size": 11.8}, "RPBE-D3 against r²SCAN+rVV10": {"on_each_member's_sign": {"agree": 3, "disagree": 0}, "on_each_pair's_order": {"agree": 2, "disagree": 0, "too_close_to_tell": 1}, "mean_difference": 0.17, "mean_absolute_difference_as_percent_of_the_mean_size": 27.1, "mean_absolute_difference_in_changes_between_members_as_percent_of_their_mean_size": 50.0}, "HSE06-D3 against r²SCAN+rVV10": {"on_each_member's_sign": {"agree": 3, "disagree": 0}, "on_each_pair's_order": {"agree": 2, "disagree": 0, "too_close_to_tell": 1}, "mean_difference": 0.0333, "mean_absolute_difference_as_percent_of_the_mean_size": 5.3, "mean_absolute_difference_in_changes_between_members_as_percent_of_their_mean_size": 17.6}, "ωB97M-V against r²SCAN+rVV10": {"on_each_member's_sign": {"agree": 3, "disagree": 0}, "on_each_pair's_order": {"agree": 2, "disagree": 0, "too_close_to_tell": 1}, "mean_difference": 0.0533, "mean_absolute_difference_as_percent_of_the_mean_size": 8.5, "mean_absolute_difference_in_changes_between_members_as_percent_of_their_mean_size": 11.8}}}]}